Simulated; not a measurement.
{"formula": "FeTh8S17", "space_group": "C2/m", "property": "Bader charges", "method": {"name": "r²SCAN, with Bader's analysis of the density", "program": "our DFT code", "known_error": "In our tests on over 100 crystals, our DFT code's and VASP's mean charges of an element differed by 0.01 e in the median, and by about 0.3 e at most, in perchlorates, where our DFT code's match a calculation with all the electrons."}, "notes": ["Sites are numbered by element in the order of the structure's list, and are given only where an element's atoms differ by 0.05 e or more.", "A Bader charge is not an oxidation state: in a salt it's usually smaller, and in an alloy it also counts how the atoms share the space.", "Our own script averages the atoms' charges, and gives any maximum of the density on a bond between two like atoms of a non-metal or metalloid to those atoms.", "The values leave out spin–orbit coupling.", "The remaining notes are on the crystal's structure and ground state.", "r²SCAN can choose the wrong magnetic order, or give one to a crystal that really has none."], "caution": "The crystal's structure or ground state is in some doubt; see the notes after the results.", "structure": {"cell": {"a": 13.717, "b": 8.658, "c": 10.725, "beta": 100.96}, "sites": [["Fe", "2a", 0, 0, 0], ["Th", "4i", 0.2048, 0, 0.4535], ["Th", "4i", 0.3132, 0, 0.9755], ["Th", "8j", 0.055, 0.2442, 0.7065], ["S", "2c", 0, 0, 0.5], ["S", "4i", 0.0602, 0, 0.2257], ["S", "4i", 0.2056, 0, 0.7195], ["S", "4i", 0.3058, 0, 0.2444], ["S", "4i", 0.4768, 0, 0.8315], ["S", "8j", 0.1274, 0.3032, 0.471], ["S", "8j", 0.1327, 0.1922, 0.9683]], "relaxed_in": "r²SCAN", "starting_structure": "a guess, made by putting other elements into another crystal's structure, and relaxing or resizing it with learned potentials"}, "values": {"mean_charges_e": {"Fe": 1.19, "Th": 2.39, "S": -1.2}, "charges_of_unlike_sites_e": {"S1": -1.2, "S2": -1.16, "S3": -1.22, "S4": -1.22, "S5": -1.21, "S6": -1.21, "S7": -1.17}, "mean_basin_volumes_Å3": {"Fe": 10.9, "Th": 20.2, "S": 26.6}}, "ground_state": {"method": "r²SCAN", "program": "our DFT code", "energy_above_hull_meV_per_atom": 7, "magnetic_order": "antiferromagnetic"}, "notes_on_the_results": {"notes": ["The remaining notes are on the crystal's structure and ground state.", "Without a U, the gap in r²SCAN of a compound with moments on an open d shell can be several times too narrow."]}, "run_times": {"this_property": ["Our DFT code, r²SCAN single point with Bader charges (52 atoms, 36 k-points, spin-polarised): 3.0 min on 16 vCPUs (Intel Xeon)."]}}